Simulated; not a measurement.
{"series": "Ordered monolayers: R = 1H,1H,2H,2H-perfluorodecyl; bare Cu(110); 3.19 molecules per nm²", "what_changes": "the head", "about": "These values are gathered from the members' own records, and the series may have further members that aren't given here. A pair of members is compared in the methods that have both. The methods disagree on it if two put it in opposite orders, each by more than any stated margin, and it's otherwise too close to tell if one is within that margin. Signs are counted likewise. A percentage is null where the mean size is within the margin. Agreement between methods doesn't show that they're right.", "quantities": [{"quantity": "the energy of the equation, per molecule, in eV", "methods_and_checks": ["Plane-wave PAW DFT in VASP 6.6.1, at 0 K with no vibrations. rev-vdW-DF2 relaxed the structures, and r²SCAN+rVV10, optB88-vdW and BEEF-vdW are single points on those. This slab is thin: in single points with six more planes, two layers bound about 0.05 eV (2 to 5%) more weakly, and their changes of work function were up to 0.1 eV more negative, which is a third of the smaller. These calculations missed our marks against measured monolayers, as their changes of work function are off by 69 to 87%, mostly too negative, and their energies are unchecked. A second, harder search of 55 random layers found a packing over 0.1 eV lower for 3 of them, by up to 0.3 eV (16%). It moved their changes of work function, which depend strongly on the packing, by about 0.14 eV (12%) on average, and by up to 1.6 eV."], "members": [{"member": "R–COOH → RCOO* + ½ H₂", "rev-vdW-DF2": -1.67, "r²SCAN+rVV10": -2.17, "optB88-vdW": -2.2, "BEEF-vdW": -1.6}, {"member": "R–NH₂ → RNH₂*", "rev-vdW-DF2": -1.52, "r²SCAN+rVV10": -1.9, "optB88-vdW": -2.02, "BEEF-vdW": -1.38}, {"member": "R–PO(OH)₂ → RPO₃H* + ½ H₂", "rev-vdW-DF2": -2.54, "r²SCAN+rVV10": -3.11, "optB88-vdW": -3.12, "BEEF-vdW": -2.31}, {"member": "R–SH → RS* + ½ H₂", "rev-vdW-DF2": -2.13, "r²SCAN+rVV10": -2.59, "optB88-vdW": -2.61, "BEEF-vdW": -1.97}], "agreement": {"margin": 0.1, "all methods": {"on_each_member's_sign": {"agree": 4, "disagree": 0}, "on_each_pair's_order": {"agree": 6, "disagree": 0}}, "r²SCAN+rVV10 against rev-vdW-DF2": {"on_each_member's_sign": {"agree": 4, "disagree": 0}, "on_each_pair's_order": {"agree": 6, "disagree": 0}, "mean_difference": -0.477, "mean_absolute_difference_as_percent_of_the_mean_size": 24.3, "mean_absolute_difference_in_changes_between_members_as_percent_of_their_mean_size": 17.3}, "optB88-vdW against rev-vdW-DF2": {"on_each_member's_sign": {"agree": 4, "disagree": 0}, "on_each_pair's_order": {"agree": 6, "disagree": 0}, "mean_difference": -0.523, "mean_absolute_difference_as_percent_of_the_mean_size": 26.6, "mean_absolute_difference_in_changes_between_members_as_percent_of_their_mean_size": 9.4}, "BEEF-vdW against rev-vdW-DF2": {"on_each_member's_sign": {"agree": 4, "disagree": 0}, "on_each_pair's_order": {"agree": 6, "disagree": 0}, "mean_difference": 0.15, "mean_absolute_difference_as_percent_of_the_mean_size": 7.6, "mean_absolute_difference_in_changes_between_members_as_percent_of_their_mean_size": 14.2}}}, {"quantity": "the change of work function, in eV", "methods_and_checks": ["Plane-wave PAW DFT in VASP 6.6.1, at 0 K with no vibrations. rev-vdW-DF2 relaxed the structures, and r²SCAN+rVV10, optB88-vdW and BEEF-vdW are single points on those. This slab is thin: in single points with six more planes, two layers bound about 0.05 eV (2 to 5%) more weakly, and their changes of work function were up to 0.1 eV more negative, which is a third of the smaller. These calculations missed our marks against measured monolayers, as their changes of work function are off by 69 to 87%, mostly too negative, and their energies are unchecked. A second, harder search of 55 random layers found a packing over 0.1 eV lower for 3 of them, by up to 0.3 eV (16%). It moved their changes of work function, which depend strongly on the packing, by about 0.14 eV (12%) on average, and by up to 1.6 eV."], "members": [{"member": "R–COOH → RCOO* + ½ H₂", "rev-vdW-DF2": 1.23, "r²SCAN+rVV10": 1.26, "optB88-vdW": 1.26, "BEEF-vdW": 1.4}, {"member": "R–NH₂ → RNH₂*", "rev-vdW-DF2": -1.1, "r²SCAN+rVV10": -1.12, "optB88-vdW": -1.11, "BEEF-vdW": -1.01}, {"member": "R–PO(OH)₂ → RPO₃H* + ½ H₂", "rev-vdW-DF2": 0.22, "r²SCAN+rVV10": 0.25, "optB88-vdW": 0.23, "BEEF-vdW": 0.37}, {"member": "R–SH → RS* + ½ H₂", "rev-vdW-DF2": 0.68, "r²SCAN+rVV10": 0.73, "optB88-vdW": 0.73, "BEEF-vdW": 0.83}], "agreement": {"margin": 0.3, "all methods": {"on_each_member's_sign": {"agree": 3, "disagree": 0, "too_close_to_tell": 1}, "on_each_pair's_order": {"agree": 6, "disagree": 0}}, "r²SCAN+rVV10 against rev-vdW-DF2": {"on_each_member's_sign": {"agree": 3, "disagree": 0, "too_close_to_tell": 1}, "on_each_pair's_order": {"agree": 6, "disagree": 0}, "mean_difference": 0.0225, "mean_absolute_difference_as_percent_of_the_mean_size": 4.0, "mean_absolute_difference_in_changes_between_members_as_percent_of_their_mean_size": 2.8}, "optB88-vdW against rev-vdW-DF2": {"on_each_member's_sign": {"agree": 3, "disagree": 0, "too_close_to_tell": 1}, "on_each_pair's_order": {"agree": 6, "disagree": 0}, "mean_difference": 0.02, "mean_absolute_difference_as_percent_of_the_mean_size": 3.1, "mean_absolute_difference_in_changes_between_members_as_percent_of_their_mean_size": 2.7}, "BEEF-vdW against rev-vdW-DF2": {"on_each_member's_sign": {"agree": 3, "disagree": 0, "too_close_to_tell": 1}, "on_each_pair's_order": {"agree": 6, "disagree": 0}, "mean_difference": 0.14, "mean_absolute_difference_as_percent_of_the_mean_size": 17.3, "mean_absolute_difference_in_changes_between_members_as_percent_of_their_mean_size": 3.2}}}]}